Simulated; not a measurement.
{"material": "I4₁/amd CaCrO₄(100) on Ibam Ba₂ZnAs₂(010)", "family": "junctions of semiconductors and insulators", "design": {"substrate": "Ba2ZnAs2", "film": "CaCrO4", "fit": 1}, "method": "One abrupt interface between two stoichiometric slabs in vacuum, at 0 K, with the film strained to the substrate. Indices are on the axes of each space group's standard setting. Each crystal was relaxed beforehand in r²SCAN+rVV10 in VASP. The learned potential PET-MAD ranked its faces and endings, and with D3 chose the arrangement, and but for magnetic metals and some other magnets set the film's thinning and inner displacements and each slab's far face, which DFT holds as they are. r²SCAN+rVV10 in our DFT code (PAW, 480 eV, dipole correction) relaxed up to 6 Å on each side of the interface, and the same atoms of each slab alone, for up to three pairs of endings. The values are those of the pair with the highest work of separation less the cost of its two cuts, which is the potential's less what the bare slabs gain in DFT. Band edges are those of the unstrained bulk crystals in HSE06, plus any spin–orbit shift from r²SCAN in VASP, lined up by the atoms' potentials in each slab's middle, and followed to the interface along any field there.", "check_against_measurements": {"summary": "The valence offsets were compared with published measurements on 103 pairs, whatever face was measured, and the conduction offsets on 40, many of them derived from measured gaps. They were 0.91 and 0.93 eV off (root mean square). Half of the valence offsets were within 0.38 eV, but 19 missed by over 1 eV, and the worst by 3.9 eV. Sorted afterwards, those with a face that is said to be made neutral by a partly filled plane, or with a warning of a field, did no better than predicting no change, and those with a gap of over 6 eV were about 1.2 eV off. The work and the dipole are unchecked. About a fifth of the library was added after this comparison: most of its magnets, ordered alloys and semimetals, every crystal of over 24 atoms, and those with Pr, Nd or a noble gas.", "properties": {"valence offset": {"bar": "missed, with a mean error in a change of 0.92 eV, against a bar of 0.35 and 1.76 for predicting no change", "least_change_taken_as_resolved": "0.95 eV"}, "conduction offset": {"bar": "missed, with a mean error in a change of 0.70 eV, against a bar of 0.35 and 1.42 for predicting no change", "least_change_taken_as_resolved": "0.95 eV"}}}, "known_limit": "Our DFT code often warns that a k-mesh, which is shifted off Γ, lacks the crystal's symmetry. For 107 bulk crystals with that warning, the HSE06 gaps were within 0.1 eV of VASP's. Its effect on the slabs is untested.", "warnings": ["Nothing tests how far the two crystals would react in time, or whether this interface could be grown. Other faces, endings or oxygen contents can give very different values."], "caution": "Some of these results are doubtful; see the notes after them.", "substrate": {"formula": "Ba2ZnAs2", "space_group": "Ibam", "lattice_lengths_A": [6.881, 13.437, 6.543], "face": "(010)", "cells_in_the_ending": 1, "outer_planes_before_relaxing": "Ba₂, As₂ at 0.4 Å, Zn₂ at 1.9 Å", "on_the_relaxed_bare_face": "each element's outermost atom lies at a depth of 0.0 Å for Ba, 0.4 Å for As and 1.9 Å for Zn", "hse06_gap_eV": 1.12, "r2scan_rvv10_gap_without_spin_orbit_coupling_eV": 0.87, "spin_orbit_coupling_included": true, "bare_ionisation_energy_eV": 2.96, "bare_electron_affinity_eV": 1.84}, "film": {"formula": "CaCrO4", "space_group": "I4_1/amd", "lattice_lengths_A": [7.217, 7.217, 6.256], "face": "(100)", "cells_in_the_ending": 1, "outer_planes_before_relaxing": "O₂, Ca₂Cr₂O₄ at 1.3 Å, O₂ at 2.6 Å", "on_the_relaxed_bare_face": "each element's outermost atom lies at a depth of 0.0 Å for O, 1.2 Å for Cr and 1.4 Å for Ca", "note": "The lattice lengths are the unstrained crystal's, and the bare levels the strained film's.", "hse06_gap_eV": 3.56, "r2scan_rvv10_gap_without_spin_orbit_coupling_eV": 2.47, "spin_orbit_coupling_included": false, "bare_ionisation_energy_eV": 8.57, "bare_electron_affinity_eV": 5.01}, "fit": "1 cell of CaCrO₄(100) on 1 of Ba₂ZnAs₂(010), with [001] along [001], in 45.0 Å² and 100 atoms; the film is strained by +4.6% and −4.7% in the plane and −0.1% along its normal", "values": {"valence_offset_eV": -3.25, "conduction_offset_eV": -0.81, "work_of_separation_J_per_m2": 0.87, "shortest_distance_across_A": 2.73, "interface_dipole_eV": 2.36, "alignment": "staggered (type II), with the lower conduction edge in CaCrO₄ and the higher valence edge in Ba₂ZnAs₂"}, "standard_errors": {"valence_offset_eV": 0.2, "conduction_offset_eV": 0.2, "interface_dipole_eV": 0.2}, "definitions": {"valence_offset_eV": "The film's valence edge less the substrate's.", "conduction_offset_eV": "The film's conduction edge less the substrate's.", "work_of_separation_J_per_m2": "The energy to part the interface into two relaxed slabs, with the film still strained.", "shortest_distance_across_A": "The shortest distance between an atom of the substrate and one of the film.", "interface_dipole_eV": "How far joining raises the film's levels against the substrate's, from where a common vacuum level puts them.", "standard_errors": "Rough allowances for tied endings, a field in a slab, charge in r²SCAN's bands or a semimetal's gap on the k-mesh. They aren't statistical, and leave out the method's own error."}, "search": ["the learned potential PET-MAD, with D3's dispersion, relaxed 32 placings, and has a work of separation of 0.89 J/m² for this one", "Ba₂ZnAs₂ ends, before relaxing and in one cell of its face, in Ba₂, As₂ at 0.4 Å, Zn₂ at 1.9 Å", "CaCrO₄ ends, before relaxing and in one cell of its face, in O₂, Ca₂Cr₂O₄ at 1.3 Å, O₂ at 2.6 Å"], "other_endings": [], "bonding": "shortest distance across 2.73 Å (O–Ba, the film's atom first); contacts within 1.17 times their covalent radii and 0.7 Å of both atoms' shortest: O–Ba 13.3 per nm² at 2.73–2.99 Å, Cr–Ba 2.2 per nm² at 3.41 Å", "structure": {"cell_A": [[6.543, 0.0, 0.0], [0.0, 6.881, 0.0], [0.0, 0.0, 57.6]], "symbols": "Ba Ba As As Zn Zn As As Ba Ba Ba Ba As As Zn Zn As As Ba Ba Ba Ba As As Zn Zn As As Ba Ba Ba Ba As As Zn Zn As As Ba Ba O O Ca Ca Cr Cr O O O O O O O O Ca Ca Cr Cr O O O O O O O O Ca Ca Cr Cr O O O O O O O O Ca Ca Cr Cr O O O O O O O O Ca Ca Cr Cr O O O O O O", "substrate_atoms": 40, "positions_from_the_learned_potential_A": [[6.54, 5.43, 7.29], [3.27, 1.46, 7.3], [3.27, 4.83, 7.75], [6.54, 2.06, 7.75], [1.64, 3.45, 9.19], [4.91, 3.45, 9.19], [3.27, 2.05, 10.58], [6.54, 4.84, 10.58], [6.54, 1.34, 11.03], [3.27, 5.55, 11.04], [3.27, 2.1, 13.98], [0.0, 4.78, 13.98], [6.54, 1.39, 14.4], [3.27, 5.5, 14.4], [4.91, 6.88, 15.85], [1.64, 6.88, 15.85], [0.0, 5.5, 17.29], [3.27, 1.39, 17.29], [3.27, 4.78, 17.72], [6.54, 2.1, 17.72], [0.0, 5.54, 20.7], [3.27, 1.34, 20.7], [3.27, 4.83, 21.12], [6.54, 2.06, 21.12], [1.64, 3.44, 22.57], [4.91, 3.44, 22.57], [3.27, 2.06, 24.01], [0.0, 4.83, 24.01], [6.54, 1.34, 24.44], [3.27, 5.54, 24.44], [3.39, 2.14, 27.42], [0.13, 4.74, 27.41], [0.11, 1.35, 27.79], [3.42, 5.53, 27.78], [5.04, 0.0, 29.22], [1.77, 6.87, 29.26], [0.21, 5.45, 30.6], [3.32, 1.42, 30.6], [3.62, 5.02, 31.46], [6.46, 1.87, 31.46], [4.87, 0.52, 50.31], [5.22, 3.98, 50.3], [1.02, 3.97, 48.9], [2.52, 0.53, 48.9], [5.86, 0.53, 49.06], [4.21, 3.97, 49.06], [0.38, 1.81, 49.11], [3.16, 2.69, 49.11], [0.38, 6.13, 49.09], [3.15, 5.25, 49.1], [5.18, 3.96, 47.72], [4.9, 0.54, 47.72], [1.56, 3.97, 46.68], [1.98, 0.55, 46.68], [4.29, 0.54, 45.41], [5.79, 3.98, 45.41], [2.55, 3.98, 45.37], [0.98, 0.54, 45.38], [3.57, 5.26, 45.38], [6.51, 6.14, 45.38], [3.58, 2.71, 45.36], [6.5, 1.82, 45.37], [1.99, 0.54, 44.09], [1.54, 3.99, 44.09], [4.81, 0.54, 43.11], [5.26, 3.99, 43.11], [0.98, 3.98, 41.8], [2.55, 0.54, 41.8], [5.82, 0.54, 41.8], [4.25, 3.98, 41.8], [0.36, 1.78, 41.81], [3.18, 2.75, 41.8], [0.36, 6.19, 41.79], [3.17, 5.21, 41.8], [5.26, 3.98, 40.49], [4.81, 0.55, 40.49], [1.54, 3.98, 39.51], [1.99, 0.55, 39.51], [4.31, 0.53, 38.25], [5.77, 3.97, 38.26], [2.56, 3.97, 38.24], [0.99, 0.53, 38.22], [3.58, 5.25, 38.2], [6.51, 6.13, 38.22], [3.58, 2.69, 38.24], [6.5, 1.81, 38.18], [1.98, 0.52, 36.91], [1.57, 3.95, 36.92], [4.92, 0.37, 35.83], [5.14, 3.81, 35.84], [0.88, 3.65, 34.86], [2.63, 0.2, 34.81], [5.91, 0.21, 34.53], [4.14, 3.64, 34.55], [0.4, 1.5, 34.19], [3.07, 2.39, 34.68], [0.44, 5.85, 34.68], [3.08, 4.91, 34.21], [5.11, 3.49, 33.22], [4.92, 0.01, 33.24]], "relaxed_positions_A": [[6.54, 5.43, 7.29], [3.27, 1.46, 7.3], [3.27, 4.83, 7.75], [6.54, 2.06, 7.75], [1.64, 3.45, 9.19], [4.91, 3.45, 9.19], [3.27, 2.05, 10.58], [6.54, 4.84, 10.58], [6.54, 1.34, 11.03], [3.27, 5.55, 11.04], [3.27, 2.1, 13.98], [0.0, 4.78, 13.98], [6.54, 1.39, 14.4], [3.27, 5.5, 14.4], [4.91, 6.88, 15.85], [1.64, 6.88, 15.85], [0.0, 5.5, 17.29], [3.27, 1.39, 17.29], [3.27, 4.78, 17.72], [6.54, 2.1, 17.72], [0.0, 5.54, 20.7], [3.27, 1.34, 20.7], [3.27, 4.83, 21.12], [6.54, 2.06, 21.12], [1.64, 3.44, 22.57], [4.91, 3.44, 22.57], [3.27, 2.06, 24.01], [0.0, 4.83, 24.01], [6.54, 1.34, 24.44], [3.27, 5.54, 24.44], [3.31, 2.13, 27.47], [0.06, 4.72, 27.43], [0.04, 1.36, 27.83], [3.34, 5.5, 27.81], [4.97, -0.02, 29.25], [1.7, 6.85, 29.28], [0.14, 5.41, 30.6], [3.25, 1.38, 30.66], [3.54, 4.95, 31.43], [6.44, 1.85, 31.46], [4.87, 0.52, 50.27], [5.22, 3.98, 50.27], [1.02, 3.97, 48.87], [2.52, 0.53, 48.86], [5.87, 0.53, 49.03], [4.22, 3.97, 49.03], [0.38, 1.81, 49.08], [3.16, 2.69, 49.08], [0.39, 6.13, 49.06], [3.15, 5.25, 49.07], [5.18, 3.97, 47.69], [4.9, 0.54, 47.69], [1.56, 3.97, 46.65], [1.98, 0.55, 46.65], [4.29, 0.54, 45.38], [5.79, 3.98, 45.38], [2.55, 3.98, 45.34], [0.99, 0.54, 45.34], [3.58, 5.26, 45.35], [6.51, 6.14, 45.35], [3.58, 2.71, 45.33], [6.5, 1.82, 45.34], [1.99, 0.54, 44.06], [1.54, 3.99, 44.06], [4.81, 0.54, 43.08], [5.27, 3.99, 43.08], [0.99, 3.98, 41.77], [2.55, 0.54, 41.77], [5.82, 0.54, 41.77], [4.26, 3.99, 41.77], [0.36, 1.78, 41.78], [3.18, 2.75, 41.77], [0.36, 6.2, 41.76], [3.17, 5.21, 41.76], [5.27, 3.98, 40.46], [4.81, 0.55, 40.46], [1.54, 3.98, 39.48], [2.0, 0.55, 39.48], [4.32, 0.53, 38.17], [5.78, 3.97, 38.19], [2.57, 3.97, 38.21], [0.99, 0.53, 38.19], [3.61, 5.25, 38.2], [6.5, 6.13, 38.2], [3.6, 2.69, 38.21], [6.5, 1.81, 38.14], [1.99, 0.5, 36.88], [1.58, 3.97, 36.9], [4.89, 0.36, 35.8], [5.18, 3.82, 35.82], [0.92, 3.67, 34.82], [2.61, 0.23, 34.73], [5.91, 0.23, 34.51], [4.16, 3.67, 34.53], [0.41, 1.53, 34.21], [3.09, 2.42, 34.67], [0.45, 5.86, 34.65], [3.09, 4.94, 34.21], [5.1, 3.49, 33.19], [4.98, 0.03, 33.19]], "largest_force_eV_per_A": 0.022}, "notes_on_the_results": {"warnings": ["The slab of CaCrO₄ carries a field, by which its levels are put 0.16 eV lower at the interface than in its middle. The values are less sure for that.", "In r²SCAN's narrower gaps the two crystals' bands overlap, so charge that passes between them may make the offsets too small."]}, "run_times": ["structure search with the learned potential PET-MAD and D3 (100 atoms): 331 s on 16 vCPUs (AMD EPYC).", "r²SCAN+rVV10 potentials and edges of a bulk crystal in our DFT code, 2 runs (10 to 12 atoms): 6 to 11 s each on 16 vCPUs (AMD EPYC, Intel Xeon).", "HSE06 band edges of a bulk crystal in our DFT code, 2 runs (10 to 12 atoms): 11 to 13 s each on 16 vCPUs (AMD EPYC, Intel Xeon).", "r²SCAN+rVV10 relaxation of a slab in our DFT code, 3 runs (40 to 100 atoms): 62 to 189 s each on 16 vCPUs (AMD EPYC, Intel Xeon).", "r²SCAN+rVV10 single point of a slab in our DFT code, 3 runs (40 to 100 atoms): 35 to 147 s each on 16 vCPUs (Intel Xeon)."]}